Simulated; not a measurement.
{"formula": "Ca3Gd4O9", "space_group": "R3", "property": "Bader charges", "method": {"name": "r²SCAN, with Bader's analysis of the density", "program": "our DFT code", "known_error": "In our tests on over 100 crystals, our DFT code's and VASP's mean charges of an element differed by 0.01 e in the median, and by about 0.3 e at most, in perchlorates, where our DFT code's match a calculation with all the electrons."}, "notes": ["A Bader charge is not an oxidation state: in a salt it's usually smaller, and in an alloy it also counts how the atoms share the space.", "Our own script averages the atoms' charges, and gives any maximum of the density on a bond between two like atoms of a non-metal or metalloid to those atoms.", "The remaining notes are on the crystal's structure and ground state.", "The gap in r²SCAN is typically 20 to 30% too narrow, by our tests.", "r²SCAN can choose the wrong magnetic order, or give one to a crystal that really has none."], "caution": "The crystal's structure or ground state is in some doubt; see the notes after the results.", "structure": {"cell": {"a": 5.839, "c": 25.449}, "sites": [["Ca", "3a", 0, 0, 0], ["Ca", "3a", 0, 0, 0.1812], ["Ca", "3a", 0, 0, 0.5652], ["Gd", "3a", 0, 0, 0.3083], ["Gd", "3a", 0, 0, 0.4352], ["Gd", "3a", 0, 0, 0.7425], ["Gd", "3a", 0, 0, 0.8732], ["O", "9b", 0.023, 0.6506, 0.0372], ["O", "9b", 0.0411, 0.3372, 0.9236], ["O", "9b", 0.0436, 0.7079, 0.485]], "relaxed_in": "r²SCAN", "starting_structure": "a guess, made by putting other elements into a known structure and scaling its cell"}, "values": {"mean_charges_e": {"Ca": 1.57, "Gd": 2.07, "O": -1.44}, "mean_basin_volumes_Å3": {"Ca": 13.0, "Gd": 15.1, "O": 16.8}}, "ground_state": {"method": "r²SCAN", "program": "our DFT code", "energy_above_hull_meV_per_atom": 143, "magnetic_order": "antiferromagnetic", "kind_of_order_is_decided_in_this_method": false}, "notes_on_the_results": {"notes": ["The remaining notes are on the crystal's structure and ground state.", "The crystal's relaxation moved far from the starting structure.", "The magnetic order is undecided, since the lowest states are too close to rank with confidence.", "The gap depends on the order: in r²SCAN and on the same k-points, another state, with a net moment of 14.0 μB per formula unit, has a gap that is 0.17 eV narrower."]}, "run_times": {"this_property": ["Our DFT code, r²SCAN single point with Bader charges (32 atoms, 98 k-points, spin-polarised): 78 s on 16 vCPUs (AMD EPYC)."]}}